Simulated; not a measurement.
{"formula": "Y2Ag3Zn", "space_group": "Fmmm", "property": "Bader charges", "method": {"name": "r²SCAN, with Bader's analysis of the density", "program": "our DFT code", "known_error": "In our tests on over 100 crystals, our DFT code's and VASP's mean charges of an element differed by 0.01 e in the median, and by about 0.3 e at most, in perchlorates, where our DFT code's match a calculation with all the electrons."}, "notes": ["A Bader charge is not an oxidation state: in a salt it's usually smaller, and in an alloy it also counts how the atoms share the space.", "Our own script averages the atoms' charges, and gives any maximum of the density on a bond between two like atoms of a non-metal or metalloid to those atoms.", "Electrons between the atoms, as in an electride, count as an atom's unless the density has a maximum there."], "structure": {"cell": {"a": 6.883, "b": 9.296, "c": 16.083}, "sites": [["Y", "8f", 0.25, 0.25, 0.25], ["Y", "8g", 0.2479, 0, 0], ["Ag", "8i", 0, 0, 0.1702], ["Ag", "16m", 0, 0.2432, 0.4147], ["Zn", "8i", 0, 0, 0.3331]], "relaxed_in": "r²SCAN", "starting_structure": "a guess, made by putting other elements into a known structure and scaling its cell"}, "values": {"mean_charges_e": {"Y": 1.65, "Ag": -0.95, "Zn": -0.46}, "mean_basin_volumes_Å3": {"Y": 16.7, "Ag": 25.0, "Zn": 20.1}}, "ground_state": {"method": "r²SCAN", "program": "our DFT code", "energy_above_hull_meV_per_atom": 49, "magnetic_order": "none"}, "run_times": {"this_property": ["Our DFT code, r²SCAN single point with Bader charges (12 atoms, 324 k-points): 77 s on 4 vCPUs (Intel Xeon)."]}}